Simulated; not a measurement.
{"formula": "Fr3CoH6", "space_group": "Fm-3m", "property": "orbital make-up of the electronic states", "method": {"name": "r²SCAN, with Löwdin's projections of the states", "program": "our DFT code", "known_error": "In our tests on 61 crystals, our DFT code and VASP agreed within 0.05 eV on a centre and 1 point on a share nine times in ten, but another choice of orbitals often changes a share by 10 to 60% of itself, and typically moves a centre by 0.1 eV, or by 0.3 for an early metal's d and 0.7 for a metal's p."}, "notes": ["Our DFT code projects the states on free atoms' orbitals, made orthogonal by Löwdin's method, and our own script averages over energy, so counts and shares are approximate.", "A shell's centre is the mean energy of the middle 80% of its filled states, over all its element's atoms, and its marks are the means around their 10% and 90% points. Its count includes its share of the bonds, so a formally empty shell has one too.", "Energies are from the valence-band top, and states are counted down to −12 eV. A shell may have gaps between its marks, so its centre is a mean and needn't be a level. Weight in a distant band can pull a mark far out, and the centre too.", "The shares of the highest filled and the lowest empty state are means over any states that are degenerate with them. Those within 0.3 eV can differ, since a flatter band nearby can outweigh that state.", "The values leave out spin–orbit coupling.", "The remaining notes are on the crystal's structure and ground state.", "Nearly all the compounds of Fr from which the hull is built are copies of like elements' compounds, so a missing competing phase is likelier than usual.", "The gap in r²SCAN is typically 20 to 30% too narrow, by our tests."], "caution": "Some of these results are doubtful; see the notes after them.", "structure": {"cell": {"a": 9.121}, "sites": [["Fr", "4a", 0, 0, 0], ["Fr", "8c", 0.25, 0.25, 0.25], ["Co", "4b", 0.5, 0.5, 0.5], ["H", "24e", 0.3281, 0, 0]], "relaxed_in": "r²SCAN", "starting_structure": "a guess, made by putting other elements into another crystal's structure, with its cell estimated from like compounds, by learned potentials and a fit to DFT's volumes"}, "values": {"filled_shells": {"Co 3d": {"electrons_per_atom": 7.9, "centre_eV": -0.57, "lower_mark_eV": -2.7, "upper_mark_eV": 0.0}, "H 1s": {"electrons_per_atom": 1.4, "centre_eV": -2.47, "lower_mark_eV": -5.5, "upper_mark_eV": -1.7}}, "shares_within_0.3_eV_of_the_valence_band_top_percent": {"Co 3d": 97, "the rest": 3}, "shares_within_0.3_eV_of_the_conduction_band_bottom_percent": {"Co 3d": 32, "H 1s": 19, "the rest": 48}, "shares_of_the_highest_filled_state_percent": {"Co 3d": 98, "the rest": 2}, "shares_of_the_lowest_empty_state_percent": {"Co 3d": 35, "H 1s": 20, "the rest": 45}}, "ground_state": {"method": "r²SCAN", "program": "our DFT code", "energy_above_hull_meV_per_atom": 0, "magnetic_order": "none"}, "notes_on_the_results": {"notes": ["The rest of the states lies in shells that aren't named, such as most elements' outer s, or in no orbital, as between the atoms. At the conduction-band bottom it is so large that the named shells are a poor description. Most metals' empty p shells aren't projected on, so their neighbours' counts and shares take in part of that weight."]}, "run_times": {"this_property": ["Our DFT code, r²SCAN single point with density of states (10 atoms, 5×5×5 k-mesh, 11×11×11 k-mesh for the density of states): 7 s on 16 vCPUs (Intel Xeon)."]}}